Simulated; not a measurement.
{"formula": "Nb2Ni2GeSi", "space_group": "Pmc2_1", "property": "plasma frequency and Fermi velocity", "method": {"name": "r²SCAN", "program": "The DFT code and BoltzTraP2 26.3.1", "known_error": "In our tests on 28 metals, its plasma frequencies missed the measured ones by 13% in the median and were mostly too high, most of all in the magnets Fe and FeSn, at 1.7 and 2.6 times the measured."}, "notes": ["BoltzTraP2 interpolated the bands from 1400 irreducible k-points. The sums over the Fermi surface are at 300 K, without spin–orbit coupling. The plasma frequency is Drude's, unscreened. All electrons are taken to have one mean free path λ, which isn't calculated. Correlations that make electrons heavier are left out."], "values": {"plasma_frequency_eV": 2.47, "rms_fermi_velocity_1e5_m_per_s": 2.27, "resistivity_times_mean_free_path_1e-16_ohm_m2": 19.6, "lowest_plasma_frequency_eV": 1.95, "highest_plasma_frequency_eV": 2.91, "resistivity_times_mean_free_path_along_best_axis_1e-16_ohm_m2": 13.5, "resistivity_times_mean_free_path_along_worst_axis_1e-16_ohm_m2": 31.3}, "structure": {"cell": {"a": 3.707, "b": 7.119, "c": 6.26}, "sites": [["Nb", "2a", 0, 0.0724, 0], ["Nb", "2b", 0.5, 0.4239, 0.037], ["Ni", "2a", 0, 0.3108, 0.36], ["Ni", "2b", 0.5, 0.1743, 0.6688], ["Ge", "2a", 0, 0.3676, 0.7359], ["Si", "2b", 0.5, 0.1336, 0.2981]], "relaxed_in": "r²SCAN", "starting_structure": "a guess, made by putting other elements into another crystal's structure, and relaxing or resizing it with learned potentials"}, "ground_state": {"method": "r²SCAN", "program": "dft", "energy_above_hull_meV_per_atom": 0, "magnetic_order": "none"}, "notes_on_the_results": {"notes": ["The plasma frequency is 2.91 eV along c, 2.45 along b and 1.95 along a, with a root mean square of 2.47. On their own k-mesh, these sums have 0.63 states per eV and atom at the Fermi level.", "The resistivity times λ is 13.5 × 10⁻¹⁶ Ω m² along c, 21.1 along b and 31.3 along a, with a harmonic mean of 19.6."]}, "run_times": {"this_property": ["r²SCAN single point with band energies, 8 runs (12 atoms, 280 k-points): from 14 s (bands at 90 k-points) to 30 s (bands at 700 k-points) on 16 vCPUs, summing to 3.2 min.", "BoltzTraP2, band interpolation and Boltzmann transport, 4 runs (12 atoms): from 3 s (5 bands, 90 irreducible k-points) to 12 s (6 bands, 1,400 irreducible k-points) on 4 vCPUs (AMD EPYC), summing to 22 s.", "Together these used 52 vCPU-minutes."]}}